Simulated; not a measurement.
{"formula": "GeTaF7", "space_group": "P2_1", "property": "pair of antisites", "of": {"defect": "Ge and Ta on each other's sites", "charge": 0}, "method": {"name": "r²SCAN+rVV10 supercell, relaxed in a fixed cell", "program": "dft", "known_error": "It wasn't checked against measurement; in our tests larger cells changed it by up to 0.52 eV, and may change it by more where the two atoms aren't neighbours or leave their sites."}, "notes": ["Only the neutral defect was calculated, though in a crystal with a gap a charged one may cost less.", "The values leave out spin–orbit coupling.", "The remaining notes are on the crystal's structure and ground state.", "The gap of a halide in r²SCAN+rVV10 is typically 25 to 35% too narrow, by our tests."], "structure": {"cell": {"a": 4.871, "b": 7.359, "c": 6.556, "beta": 93.13}, "sites": [["Ge", "2a", 0.0981, 0, 0.1735], ["Ta", "2a", 0.4568, 0.4606, 0.2991], ["F", "2a", 0.1553, 0.4478, 0.4634], ["F", "2a", 0.1969, 0.6088, 0.137], ["F", "2a", 0.2188, 0.2554, 0.1529], ["F", "2a", 0.306, 0.7593, 0.6815], ["F", "2a", 0.3282, 0.1691, 0.6996], ["F", "2a", 0.3783, 0.9759, 0.403], ["F", "2a", 0.3959, 0.9479, -0.0052]], "relaxed_in": "r²SCAN+rVV10", "starting_structure": "a guess, made by putting other elements into another crystal's structure, and relaxing or resizing it with learned potentials"}, "values": {"energy_to_exchange_two_nearby_atoms_eV": null}, "ground_state": {"method": "r²SCAN+rVV10", "program": "dft", "energy_above_hull_meV_per_atom": 0, "magnetic_order": "none"}, "notes_on_the_results": {"notes": ["Its energy isn't settled. Of the 42 atoms over 5.1 Å away, it moves 12 by more than the 0.5 Å that is allowed. The largest such move is F's 1.85 Å, so the supercell may be too small for it, or the crystal unstable. With both atoms back on their own sites, the supercell doesn't return to the crystal's state, but stays 0.21 eV above it. In a supercell of 108 atoms that repeats every 11.2 Å, the calculation gave 4.32 eV for the exchange of Ge–Ta (4.01 Å). Relaxed again without the swap, the supercell stays 0.21 eV above the undistorted crystal, so the swap is set against the undistorted one, with only 0.05 eV taken off for that. A lone swap's energy in this crystal may be very different, so nothing here counts as a value. A learned potential (PET-OMat) finds the crystal itself ready to distort, which may be its own error, so DFT started from the undistorted crystal. Other minima weren't looked for, and one may be lower."]}, "run_times": {"this_property": ["The learned potential PET-OMat, relaxations of a supercell with an antisite pair (108 atoms, 4 defect positions): 2.2 min on 16 vCPUs (AMD EPYC).", "r²SCAN+rVV10 relaxation in a fixed cell, 6 runs (108 atoms, 9 k-points): from 2.8 min (12 steps) to 13 min (36 steps) on 16 vCPUs, summing to 35 min.", "r²SCAN+rVV10 single point, 10 runs (108 atoms): from 48 s (12 k-points) to 1.8 min (9 k-points, spin-polarised) on 16 vCPUs, summing to 13 min.", "r²SCAN+rVV10 single point, 2 runs (18 atoms): 15 s (54 k-points) and 20 s (72 k-points) on 4 vCPUs (Intel Xeon).", "Together these used 13 vCPU-hours.", "Its runs, timed or not, include those on the perfect crystal."]}}